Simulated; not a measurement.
{"material": "Fm-3m GdSb(100) on Cmc2₁ BaZnF₄(010)", "family": "metals on semiconductors and insulators", "design": {"substrate": "BaZnF4", "film": "GdSb", "fit": 1}, "method": "One abrupt interface between two stoichiometric slabs in vacuum, at 0 K, with the film strained to the substrate. Indices are on the axes of each space group's standard setting. Each crystal was relaxed beforehand in r²SCAN+rVV10 in VASP. The learned potential PET-MAD ranked its faces and endings, and with D3 chose the arrangement, and but for magnetic metals and some other magnets set the film's thinning and inner displacements and each slab's far face, which DFT holds as they are. r²SCAN+rVV10 in our DFT code (PAW, 480 eV, dipole correction) relaxed up to 6 Å on each side of the interface, and the same atoms of each slab alone, for up to three pairs of endings. The values are those of the pair with the highest work of separation less the cost of its two cuts, which is the potential's less what the bare slabs gain in DFT. Band edges are those of the unstrained bulk crystals in HSE06, plus any spin–orbit shift from r²SCAN in VASP, lined up by the atoms' potentials in each slab's middle, and followed to the interface along any field there.", "check_against_measurements": {"summary": "The barriers were compared with published measurements on 249 pairs, whatever face was measured and with a pair's two barriers related by its measured gap, and were 0.45 eV off for electrons and 0.53 for holes (root mean square), with the largest misses on wide gaps. Their differences between two substrates under one metal beat predicting none, though for electrons only narrowly without the gaps of over 5 eV, but those between two metals on one substrate didn't: they were 0.44 eV off against 0.38, though 70% of those measured at 0.2 eV or more had the right sign. The works were compared with those of 62 pairs, mostly from liquid drops on ceramics or glass and then raised by 28% (the median by which the solid metals' calculated surface energies exceed their liquids' measured surface tensions), and were 0.76 J/m² too high on average, most of all on nitrides, SiC and diamond, and their differences were worse than predicting none (1.04 against 0.54 J/m²). The dipole is unchecked. Where two metals' barriers were calculated to differ by 0.65 eV or more, the measured difference was typically a third of that, so a ranking of metals is the calculation's, and may not hold in real contacts. The 25 electron barriers that were calculated at 0.6 eV or less, with 1.5 eV or more for holes, were 0.5 eV too low on average. About a fifth of the library was added after this comparison: most of its magnets, ordered alloys and semimetals, every crystal of over 24 atoms, and those with Pr, Nd or a noble gas. Eleven electron barriers with those metals, seven of them Cr's, were then 0.77 eV off, or 0.43 without Cr on BN, which was 2.2 eV too low. Three more were stopped unfinished.", "properties": {"electron barrier": {"bar": "missed, with an error in a change of substrate of 0.63 eV, against a bar of 0.40 and 1.31 for predicting no change", "least_change_taken_as_resolved": "0.65 eV"}, "hole barrier": {"bar": "missed, with an error in a change of substrate of 0.80 eV, against a bar of 0.40 and 1.71 for predicting no change", "least_change_taken_as_resolved": "0.8 eV"}}, "failed": {"a barrier's change between two metals on one substrate": "an error of 0.44 eV, against a bar of 0.40 and 0.38 for predicting no change", "work of separation": "an error in a change of 1.04 J/m², against a bar of 0.45 and 0.54 for predicting no change"}}, "known_limit": "Against measurements of liquid metals on crystals with a gap, this method's works of separation did worse than predicting no change. They are those of ideal, clean faces, and can be many times the measured ones, above all on diamond, SiC and nitrides. Where our DFT code holds a lanthanide's 4f shell in the core, it uses pslibrary's PAW files with an added f projector. That projector was set by agreement with VASP, so a repeat in VASP isn't wholly independent. Our DFT code often warns that a k-mesh, which is shifted off Γ, lacks the crystal's symmetry. For 107 bulk crystals with that warning, the HSE06 gaps were within 0.1 eV of VASP's. Its effect on the slabs is untested.", "warnings": ["The 4f electrons of Gd are held in the core, as for a trivalent atom, by pslibrary's PAW files with an added f projector that was set by agreement with VASP.", "Nothing tests how far the two crystals would react in time, or whether this interface could be grown. Other faces, endings or oxygen contents can give very different values."], "caution": "Some of these results are doubtful; see the notes after them.", "substrate": {"formula": "BaZnF4", "space_group": "Cmc2_1", "lattice_lengths_A": [4.213, 14.326, 5.765], "face": "(010)", "cells_in_the_ending": 1, "outer_planes_before_relaxing": "F, F at 0.4 Å, Ba at 0.8 Å, ZnF at 1.7 Å", "on_the_relaxed_bare_face": "each element's outermost atom lies at a depth of 0.0 Å for F, 0.9 Å for Ba and 1.4 Å for Zn", "hse06_gap_eV": 7.17, "r2scan_rvv10_gap_without_spin_orbit_coupling_eV": 5.39, "spin_orbit_coupling_included": true, "bare_ionisation_energy_eV": 9.11, "bare_electron_affinity_eV": 1.95}, "film": {"formula": "GdSb", "space_group": "Fm-3m", "lattice_lengths_A": [6.228, 6.228, 6.228], "face": "(100)", "cells_in_the_ending": 1, "outer_planes_before_relaxing": "GdSb, GdSb at 3.1 Å", "on_the_relaxed_bare_face": "each element's outermost atom lies at a depth of 0.0 Å for Sb and 0.3 Å for Gd", "note": "The lattice lengths are the unstrained crystal's, and the bare levels the strained film's.", "bare_work_function_eV": 4.12}, "fit": "4 cells of GdSb(100) on 3 of BaZnF₄(010), with [011] along [100], in 72.9 Å² and 140 atoms; the film is strained by −1.8% and −4.3% in the plane and +0.8% along its normal", "values": {"electron_barrier_eV": 0.52, "hole_barrier_eV": 6.65, "work_of_separation_J_per_m2": 0.73, "shortest_distance_across_A": 2.35, "interface_dipole_eV": 1.66}, "standard_errors": {}, "definitions": {"electron_barrier_eV": "The substrate's conduction edge less the Fermi level.", "hole_barrier_eV": "The Fermi level less the substrate's valence edge.", "work_of_separation_J_per_m2": "The energy to part the interface into two relaxed slabs, with the film still strained.", "shortest_distance_across_A": "The shortest distance between an atom of the substrate and one of the film.", "interface_dipole_eV": "How far joining raises the film's levels against the substrate's, from where a common vacuum level puts them."}, "search": ["the learned potential PET-MAD, with D3's dispersion, relaxed 32 placings, and has a work of separation of 0.99 J/m² for this one", "BaZnF₄ ends, before relaxing and in one cell of its face, in F, F at 0.4 Å, Ba at 0.8 Å, ZnF at 1.7 Å", "GdSb ends, before relaxing and in one cell of its face, in GdSb, GdSb at 3.1 Å", "the potential has no spin, and was given Y in place of Gd"], "other_endings": [], "bonding": "shortest distance across 2.35 Å (Gd–F, the film's atom first); contacts within 1.17 times their covalent radii and 0.7 Å of both atoms' shortest: Gd–F 6.9 per nm² at 2.35–2.62 Å, Sb–Ba 4.1 per nm² at 3.37–3.73 Å", "structure": {"cell_A": [[4.213, 0.0, 0.0], [0.0, 17.294, 0.0], [0.0, 0.0, 46.08]], "symbols": "F F Ba Zn F F F F Zn Ba F F F F Ba Zn F F F F Zn Ba F F F F Ba Zn F F F F Zn Ba F F F F Ba Zn F F F F Zn Ba F F F F Ba Zn F F F F Zn Ba F F F F Ba Zn F F F F Zn Ba F F F F Ba Zn F F F F Zn Ba F F F F Ba Zn F F F F Zn Ba F F F F Ba Zn F F F F Zn Ba F F Gd Sb Gd Sb Gd Sb Gd Sb Gd Sb Gd Sb Gd Sb Gd Sb Gd Sb Gd Sb Gd Sb Gd Sb Gd Sb Gd Sb Gd Sb Gd Sb", "substrate_atoms": 108, "positions_from_the_learned_potential_A": [[2.1, 4.34, 7.14], [2.11, 1.53, 7.56], [4.21, 2.94, 8.08], [2.11, 5.64, 8.57], [0.0, 5.59, 8.83], [2.11, 3.82, 9.66], [2.11, 0.86, 10.32], [0.0, 2.65, 11.06], [2.11, 2.68, 11.26], [4.21, 5.75, 12.04], [2.11, 4.24, 12.43], [2.11, 1.48, 12.83], [0.0, 4.36, 14.26], [4.21, 1.35, 14.66], [2.11, 2.87, 15.05], [4.21, 5.56, 15.85], [2.11, 5.52, 16.02], [4.21, 3.7, 16.73], [0.0, 0.81, 17.53], [2.11, 2.64, 18.24], [0.0, 2.67, 18.41], [2.11, 5.75, 19.2], [4.21, 4.24, 19.59], [4.21, 1.48, 20.0], [2.11, 4.36, 21.42], [2.11, 1.35, 21.83], [4.21, 2.91, 22.08], [2.11, 5.58, 22.96], [0.0, 5.53, 23.2], [2.11, 3.82, 23.98], [2.11, 0.85, 24.64], [0.0, 2.64, 25.41], [2.11, 2.66, 25.52], [0.0, 5.59, 26.1], [2.11, 4.11, 26.91], [2.11, 1.54, 27.13], [2.1, 10.1, 7.14], [2.11, 7.29, 7.56], [4.21, 8.71, 8.08], [2.11, 11.41, 8.57], [0.0, 11.36, 8.83], [2.11, 9.59, 9.66], [2.11, 6.63, 10.32], [0.0, 8.41, 11.06], [2.11, 8.44, 11.26], [4.21, 11.52, 12.04], [2.11, 10.0, 12.43], [2.11, 7.24, 12.83], [0.0, 10.12, 14.26], [4.21, 7.12, 14.66], [2.11, 8.64, 15.05], [4.21, 11.32, 15.85], [2.11, 11.28, 16.02], [4.21, 9.46, 16.73], [0.0, 6.58, 17.53], [2.11, 8.4, 18.24], [0.0, 8.44, 18.41], [2.11, 11.52, 19.2], [4.21, 10.0, 19.59], [4.21, 7.24, 20.0], [2.11, 10.12, 21.42], [2.11, 7.12, 21.83], [4.21, 8.67, 22.1], [2.11, 11.34, 22.99], [0.0, 11.33, 23.2], [2.11, 9.54, 23.94], [2.11, 6.56, 24.69], [0.01, 8.29, 25.41], [2.11, 8.37, 25.59], [0.0, 11.32, 26.02], [2.11, 9.99, 26.59], [2.11, 7.11, 27.22], [2.1, 15.87, 7.14], [2.11, 13.06, 7.56], [4.21, 14.47, 8.08], [2.11, 17.17, 8.57], [0.0, 17.12, 8.83], [2.11, 15.35, 9.66], [2.11, 12.39, 10.32], [0.0, 14.18, 11.06], [2.11, 14.21, 11.26], [4.21, 17.28, 12.04], [2.11, 15.77, 12.43], [2.11, 13.0, 12.83], [0.0, 15.89, 14.26], [4.21, 12.88, 14.66], [2.11, 14.4, 15.05], [4.21, 17.09, 15.85], [2.11, 17.05, 16.02], [4.21, 15.22, 16.73], [0.0, 12.34, 17.53], [2.11, 14.17, 18.24], [0.0, 14.2, 18.41], [2.11, 17.28, 19.2], [4.21, 15.77, 19.59], [4.21, 13.0, 20.0], [2.11, 15.89, 21.42], [2.11, 12.88, 21.83], [4.21, 14.4, 22.13], [2.11, 17.07, 22.98], [0.0, 17.01, 23.2], [2.11, 15.42, 24.3], [2.11, 12.53, 24.63], [0.01, 14.19, 25.79], [2.11, 14.15, 25.92], [0.0, 17.14, 26.07], [2.11, 15.79, 27.14], [2.11, 12.56, 27.25], [0.01, 13.85, 38.66], [2.11, 16.01, 38.94], [2.12, 16.01, 35.75], [0.01, 13.85, 35.65], [0.0, 13.86, 32.59], [2.11, 16.03, 32.68], [2.11, 15.98, 29.58], [0.0, 13.88, 29.57], [0.01, 9.53, 38.66], [2.11, 11.69, 38.94], [2.12, 11.69, 35.75], [0.01, 9.52, 35.65], [0.0, 9.53, 32.52], [2.11, 11.69, 32.65], [2.11, 11.78, 29.52], [0.0, 9.58, 29.43], [0.01, 5.2, 38.66], [2.11, 7.36, 38.94], [2.12, 7.36, 35.75], [0.01, 5.2, 35.65], [0.01, 5.18, 32.57], [2.11, 7.37, 32.63], [2.11, 7.37, 29.47], [0.0, 5.15, 29.54], [0.01, 0.88, 38.66], [2.11, 3.04, 38.94], [2.12, 3.04, 35.75], [0.01, 0.88, 35.65], [0.0, 0.9, 32.58], [2.11, 3.04, 32.55], [2.11, 2.97, 29.07], [0.0, 0.84, 29.55]], "relaxed_positions_A": [[2.1, 4.34, 7.14], [2.11, 1.53, 7.56], [4.21, 2.94, 8.08], [2.11, 5.64, 8.57], [0.0, 5.59, 8.83], [2.11, 3.82, 9.66], [2.11, 0.86, 10.32], [0.0, 2.65, 11.06], [2.11, 2.68, 11.26], [4.21, 5.75, 12.04], [2.11, 4.24, 12.43], [2.11, 1.48, 12.83], [0.0, 4.36, 14.26], [4.21, 1.35, 14.66], [2.11, 2.87, 15.05], [4.21, 5.56, 15.85], [2.11, 5.52, 16.02], [4.21, 3.7, 16.73], [0.0, 0.81, 17.53], [2.11, 2.64, 18.24], [0.0, 2.67, 18.41], [2.11, 5.75, 19.2], [4.21, 4.24, 19.59], [4.21, 1.48, 20.0], [2.11, 4.36, 21.42], [2.11, 1.35, 21.83], [4.21, 2.87, 22.21], [2.11, 5.57, 22.97], [0.0, 5.52, 23.14], [2.11, 3.76, 23.91], [2.11, 0.84, 24.64], [0.0, 2.66, 25.3], [2.11, 2.67, 25.52], [0.0, 5.64, 26.17], [2.11, 4.15, 26.82], [2.11, 1.58, 27.11], [2.1, 10.1, 7.14], [2.11, 7.29, 7.56], [4.21, 8.71, 8.08], [2.11, 11.41, 8.57], [0.0, 11.36, 8.83], [2.11, 9.59, 9.66], [2.11, 6.63, 10.32], [0.0, 8.41, 11.06], [2.11, 8.44, 11.26], [4.21, 11.52, 12.04], [2.11, 10.0, 12.43], [2.11, 7.24, 12.83], [0.0, 10.12, 14.26], [4.21, 7.12, 14.66], [2.11, 8.64, 15.05], [4.21, 11.32, 15.85], [2.11, 11.28, 16.02], [4.21, 9.46, 16.73], [0.0, 6.58, 17.53], [2.11, 8.4, 18.24], [0.0, 8.44, 18.41], [2.11, 11.52, 19.2], [4.21, 10.0, 19.59], [4.21, 7.24, 20.0], [2.11, 10.12, 21.42], [2.11, 7.12, 21.83], [4.21, 8.64, 22.22], [2.11, 11.32, 23.0], [0.0, 11.3, 23.18], [2.11, 9.47, 23.87], [2.11, 6.56, 24.67], [0.0, 8.28, 25.29], [2.11, 8.38, 25.58], [0.0, 11.41, 26.09], [2.11, 10.05, 26.46], [2.11, 7.15, 27.17], [2.1, 15.87, 7.14], [2.11, 13.06, 7.56], [4.21, 14.47, 8.08], [2.11, 17.17, 8.57], [0.0, 17.12, 8.83], [2.11, 15.35, 9.66], [2.11, 12.39, 10.32], [0.0, 14.18, 11.06], [2.11, 14.21, 11.26], [4.21, 17.28, 12.04], [2.11, 15.77, 12.43], [2.11, 13.0, 12.83], [0.0, 15.89, 14.26], [4.21, 12.88, 14.66], [2.11, 14.4, 15.05], [4.21, 17.09, 15.85], [2.11, 17.05, 16.02], [4.21, 15.22, 16.73], [0.0, 12.34, 17.53], [2.11, 14.17, 18.24], [0.0, 14.2, 18.41], [2.11, 17.28, 19.2], [4.21, 15.77, 19.59], [4.21, 13.0, 20.0], [2.11, 15.89, 21.42], [2.11, 12.88, 21.83], [4.21, 14.37, 22.3], [2.11, 17.06, 23.0], [0.0, 17.04, 23.15], [2.11, 15.34, 24.15], [2.11, 12.54, 24.58], [0.0, 14.23, 25.61], [2.11, 14.19, 25.91], [0.0, 17.22, 26.21], [2.11, 15.84, 27.03], [2.11, 12.63, 27.16], [0.0, 13.87, 38.72], [2.11, 16.03, 39.01], [2.11, 16.03, 35.81], [0.0, 13.87, 35.72], [0.0, 13.87, 32.62], [2.11, 16.04, 32.71], [2.11, 16.01, 29.64], [0.0, 13.91, 29.46], [0.0, 9.55, 38.72], [2.11, 11.71, 39.01], [2.11, 11.71, 35.81], [0.0, 9.55, 35.72], [0.0, 9.54, 32.58], [2.11, 11.71, 32.66], [2.11, 11.78, 29.57], [0.0, 9.59, 29.35], [0.0, 5.22, 38.72], [2.11, 7.39, 39.01], [2.11, 7.38, 35.81], [0.0, 5.22, 35.72], [0.0, 5.2, 32.61], [2.11, 7.38, 32.65], [2.11, 7.4, 29.51], [0.0, 5.19, 29.51], [0.0, 0.9, 38.72], [2.11, 3.06, 39.01], [2.11, 3.06, 35.81], [0.0, 0.9, 35.72], [0.0, 0.92, 32.63], [2.11, 3.06, 32.56], [2.11, 3.0, 29.16], [0.0, 0.86, 29.55]], "largest_force_eV_per_A": 0.046}, "notes_on_the_results": {"warnings": ["GdSb has few states at its Fermi level, which its faces, strain or doping can therefore move, and it's calculated without spin–orbit coupling."]}, "run_times": ["structure search with the learned potential PET-MAD and D3 (140 atoms): 247 s on 16 vCPUs (AMD EPYC).", "r²SCAN+rVV10 potentials and edges of a bulk crystal in our DFT code (12 atoms): 6 s on 16 vCPUs (AMD EPYC).", "HSE06 band edges of a bulk crystal in our DFT code (12 atoms): 31 s on 16 vCPUs (Intel Xeon).", "r²SCAN+rVV10 relaxation of a slab in our DFT code, 2 runs (32 to 140 atoms): 154 to 2,371 s each on 16 vCPUs (Intel Xeon).", "r²SCAN+rVV10 single point of a slab in our DFT code (140 atoms): 1,278 s on 60 vCPUs (AMD EPYC).", "r²SCAN+rVV10 relaxation of a slab in our DFT code (108 atoms): 90 s on 16 vCPUs (Intel Xeon).", "r²SCAN+rVV10 single point of a slab in our DFT code (108 atoms): 254 s on 60 vCPUs (Intel Xeon).", "r²SCAN+rVV10 single point of a slab in our DFT code (32 atoms): 245 s on 16 vCPUs (Intel Xeon)."]}